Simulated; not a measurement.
{"material": "Cmcm SrSn(111) on P2₁/m ZrSe₃(001)", "family": "metals on semiconductors and insulators", "design": {"substrate": "ZrSe3", "film": "SrSn", "fit": 1}, "method": "One abrupt interface between two stoichiometric slabs in vacuum, at 0 K, with the film strained to the substrate. Indices are on the axes of each space group's standard setting. Each crystal was relaxed beforehand in r²SCAN+rVV10 in VASP. The learned potential PET-MAD ranked its faces and endings, and with D3 chose the arrangement, and but for magnetic metals and some other magnets set the film's thinning and inner displacements and each slab's far face, which DFT holds as they are. r²SCAN+rVV10 in our DFT code (PAW, 480 eV, dipole correction) relaxed up to 6 Å on each side of the interface, and the same atoms of each slab alone, for up to three pairs of endings. The values are those of the pair with the highest work of separation less the cost of its two cuts, which is the potential's less what the bare slabs gain in DFT. Band edges are those of the unstrained bulk crystals in HSE06, plus any spin–orbit shift from r²SCAN in VASP, lined up by the atoms' potentials in each slab's middle, and followed to the interface along any field there.", "check_against_measurements": {"summary": "The barriers were compared with published measurements on 249 pairs, whatever face was measured and with a pair's two barriers related by its measured gap, and were 0.45 eV off for electrons and 0.53 for holes (root mean square), with the largest misses on wide gaps. Their differences between two substrates under one metal beat predicting none, though for electrons only narrowly without the gaps of over 5 eV, but those between two metals on one substrate didn't: they were 0.44 eV off against 0.38, though 70% of those measured at 0.2 eV or more had the right sign. The works were compared with those of 62 pairs, mostly from liquid drops on ceramics or glass and then raised by 28% (the median by which the solid metals' calculated surface energies exceed their liquids' measured surface tensions), and were 0.76 J/m² too high on average, most of all on nitrides, SiC and diamond, and their differences were worse than predicting none (1.04 against 0.54 J/m²). The dipole is unchecked. Where two metals' barriers were calculated to differ by 0.65 eV or more, the measured difference was typically a third of that, so a ranking of metals is the calculation's, and may not hold in real contacts. The 25 electron barriers that were calculated at 0.6 eV or less, with 1.5 eV or more for holes, were 0.5 eV too low on average. About a fifth of the library was added after this comparison: most of its magnets, ordered alloys and semimetals, every crystal of over 24 atoms, and those with Pr, Nd or a noble gas. Eleven electron barriers with those metals, seven of them Cr's, were then 0.77 eV off, or 0.43 without Cr on BN, which was 2.2 eV too low. Three more were stopped unfinished.", "properties": {"electron barrier": {"bar": "missed, with an error in a change of substrate of 0.63 eV, against a bar of 0.40 and 1.31 for predicting no change", "least_change_taken_as_resolved": "0.65 eV"}, "hole barrier": {"bar": "missed, with an error in a change of substrate of 0.80 eV, against a bar of 0.40 and 1.71 for predicting no change", "least_change_taken_as_resolved": "0.8 eV"}}, "failed": {"a barrier's change between two metals on one substrate": "an error of 0.44 eV, against a bar of 0.40 and 0.38 for predicting no change", "work of separation": "an error in a change of 1.04 J/m², against a bar of 0.45 and 0.54 for predicting no change"}}, "known_limit": "Against measurements of liquid metals on crystals with a gap, this method's works of separation did worse than predicting no change. They are those of ideal, clean faces, and can be many times the measured ones, above all on diamond, SiC and nitrides.", "warnings": ["Nothing tests how far the two crystals would react in time, or whether this interface could be grown. Other faces, endings or oxygen contents can give very different values."], "caution": "Some of these results are doubtful; see the notes after them.", "substrate": {"formula": "ZrSe3", "space_group": "P2_1/m", "lattice_lengths_A": [5.418, 3.761, 9.544], "face": "(001)", "cells_in_the_ending": 1, "outer_planes_before_relaxing": "Se₂, Zr at 1.7 Å, Se at 2.6 Å", "on_the_relaxed_bare_face": "each element's outermost atom lies at a depth of 0.0 Å for Se and 1.6 Å for Zr", "hse06_gap_eV": 0.95, "r2scan_rvv10_gap_without_spin_orbit_coupling_eV": 0.56, "spin_orbit_coupling_included": true, "bare_ionisation_energy_eV": 5.7, "bare_electron_affinity_eV": 4.75}, "film": {"formula": "SrSn", "space_group": "Cmcm", "lattice_lengths_A": [5.071, 12.067, 4.5], "face": "(111)", "cells_in_the_ending": 1, "outer_planes_before_relaxing": "SrSn, SrSn at 1.0 Å", "on_the_relaxed_bare_face": "each element's outermost atom lies at a depth of 0.0 Å for Sn and 0.1 Å for Sr", "note": "The lattice lengths are the unstrained crystal's, and the bare levels the strained film's.", "bare_work_function_eV": 3.47}, "fit": "3 cells of SrSn(111) on 6 of ZrSe₃(001), with [10-1] along [1-10], in 122.3 Å² and 192 atoms; the film is strained by +0.1% and −4.1% in the plane and +0.9% along its normal", "values": {"electron_barrier_eV": 0.17, "hole_barrier_eV": 0.78, "work_of_separation_J_per_m2": 1.0, "shortest_distance_across_A": 2.78, "interface_dipole_eV": -1.45}, "standard_errors": {"electron_barrier_eV": 0.2, "hole_barrier_eV": 0.2, "interface_dipole_eV": 0.2}, "definitions": {"electron_barrier_eV": "The substrate's conduction edge less the Fermi level.", "hole_barrier_eV": "The Fermi level less the substrate's valence edge.", "work_of_separation_J_per_m2": "The energy to part the interface into two relaxed slabs, with the film still strained.", "shortest_distance_across_A": "The shortest distance between an atom of the substrate and one of the film.", "interface_dipole_eV": "How far joining raises the film's levels against the substrate's, from where a common vacuum level puts them.", "standard_errors": "Rough allowances for tied endings, a field in a slab, charge in r²SCAN's bands or a semimetal's gap on the k-mesh. They aren't statistical, and leave out the method's own error."}, "search": ["the learned potential PET-MAD, with D3's dispersion, relaxed 32 placings, and has a work of separation of 0.99 J/m² for this one", "ZrSe₃ ends, before relaxing and in one cell of its face, in Se₂, Zr at 1.7 Å, Se at 2.6 Å", "SrSn ends, before relaxing and in one cell of its face, in SrSn, SrSn at 1.0 Å"], "other_endings": [], "bonding": "shortest distance across 2.78 Å (Sn–Se, the film's atom first); contacts within 1.17 times their covalent radii and 0.7 Å of both atoms' shortest: Sn–Se 1.6 per nm² at 2.78–2.82 Å, Sr–Se 11.5 per nm² at 2.97–3.66 Å", "structure": {"cell_A": [[3.761, 5.418, 0.0], [-15.044, 10.835, 0.0], [0.0, 0.0, 51.84]], "symbols": "Se Se Zr Se Se Zr Se Se Se Se Zr Se Se Zr Se Se Se Se Zr Se Se Zr Se Se Se Se Zr Se Se Zr Se Se Se Se Zr Se Se Zr Se Se Se Se Zr Se Se Zr Se Se Se Se Zr Se Se Zr Se Se Se Se Zr Se Se Zr Se Se Se Se Zr Se Se Zr Se Se Se Se Zr Se Se Zr Se Se Se Se Zr Se Se Zr Se Se Se Se Zr Se Se Zr Se Se Se Se Zr Se Se Zr Se Se Se Se Zr Se Se Zr Se Se Se Se Zr Se Se Zr Se Se Se Se Zr Se Se Zr Se Se Se Se Zr Se Se Zr Se Se Se Se Zr Se Se Zr Se Se Sn Sr Sr Sn Sn Sr Sr Sn Sn Sr Sr Sn Sn Sr Sr Sn Sn Sr Sr Sn Sn Sr Sr Sn Sn Sr Sr Sn Sn Sr Sr Sn Sn Sr Sr Sn Sn Sr Sr Sn Sn Sr Sr Sn Sn Sr Sr Sn", "substrate_atoms": 144, "positions_from_the_learned_potential_A": [[-14.1, 10.65, 6.69], [-10.35, 12.99, 6.72], [-8.47, 11.81, 8.34], [-12.22, 9.11, 9.33], [-10.34, 11.81, 10.32], [-10.34, 14.52, 11.31], [-8.46, 13.33, 12.91], [-12.22, 10.26, 12.97], [-10.34, 11.89, 16.15], [-10.34, 14.25, 16.21], [-8.46, 13.05, 17.81], [-12.22, 10.34, 18.78], [-10.34, 13.04, 19.8], [-14.1, 10.34, 20.77], [-12.22, 9.14, 22.38], [-8.46, 11.5, 22.43], [-10.34, 13.13, 25.61], [-10.34, 15.48, 25.67], [-12.22, 8.86, 27.28], [-8.45, 11.56, 28.3], [-10.33, 14.28, 29.22], [-10.38, 11.57, 30.24], [-12.24, 10.31, 31.88], [-8.54, 12.88, 31.73], [-6.58, 10.65, 6.69], [-6.59, 7.57, 6.72], [-4.7, 6.4, 8.34], [-4.7, 9.11, 9.33], [-6.58, 6.4, 10.32], [-6.58, 9.11, 11.31], [-4.7, 7.91, 12.91], [-4.7, 10.26, 12.97], [-6.58, 6.47, 16.15], [-6.58, 8.83, 16.21], [-4.7, 7.63, 17.81], [-4.7, 10.34, 18.78], [-6.58, 7.63, 19.8], [-6.58, 10.34, 20.77], [-4.7, 9.14, 22.38], [-4.7, 6.08, 22.43], [-6.58, 7.71, 25.61], [-6.58, 10.06, 25.67], [-4.7, 8.86, 27.28], [-4.71, 6.17, 28.32], [-6.61, 8.87, 29.26], [-6.59, 6.19, 30.33], [-4.7, 10.2, 31.84], [-4.66, 7.64, 31.73], [-10.34, 10.65, 6.69], [-10.35, 7.57, 6.72], [-8.47, 6.4, 8.34], [-8.46, 9.11, 9.33], [-6.58, 11.81, 10.32], [-10.34, 9.11, 11.31], [-8.46, 7.91, 12.91], [-8.46, 10.26, 12.97], [-6.58, 11.89, 16.15], [-10.34, 8.83, 16.21], [-8.46, 7.63, 17.81], [-8.46, 10.34, 18.78], [-10.34, 7.63, 19.8], [-10.34, 10.34, 20.77], [-8.46, 9.14, 22.38], [-4.7, 11.5, 22.43], [-10.34, 7.71, 25.61], [-10.34, 10.06, 25.67], [-8.46, 8.86, 27.28], [-8.45, 6.16, 28.32], [-10.34, 8.86, 29.25], [-6.57, 11.57, 30.28], [-8.51, 10.18, 31.88], [-8.53, 7.46, 32.0], [-6.58, 5.23, 6.69], [-2.83, 7.57, 6.72], [-0.94, 6.4, 8.34], [-4.7, 3.69, 9.33], [-2.82, 6.4, 10.32], [-2.82, 9.11, 11.31], [-0.94, 7.91, 12.91], [-4.7, 4.84, 12.97], [-2.82, 6.47, 16.15], [-2.82, 8.83, 16.21], [-0.94, 7.63, 17.81], [-4.7, 4.92, 18.78], [-2.82, 7.63, 19.8], [-6.58, 4.92, 20.77], [-4.7, 3.72, 22.38], [-0.94, 6.08, 22.43], [-2.82, 7.71, 25.61], [-2.82, 10.06, 25.67], [-4.7, 3.45, 27.28], [-0.93, 6.15, 28.3], [-2.79, 8.88, 29.24], [-2.81, 6.2, 30.27], [-4.68, 4.86, 31.89], [-0.87, 7.41, 31.87], [0.94, 5.23, 6.69], [0.93, 2.16, 6.72], [-12.23, 11.81, 8.34], [-12.22, 14.52, 9.33], [-14.11, 11.81, 10.32], [0.94, 3.69, 11.31], [-12.22, 13.33, 12.91], [2.82, 4.84, 12.97], [-14.1, 11.89, 16.15], [0.94, 3.41, 16.21], [-12.22, 13.05, 17.81], [2.82, 4.92, 18.78], [0.94, 2.21, 19.8], [0.94, 4.92, 20.77], [-12.22, 14.56, 22.38], [-12.22, 11.5, 22.43], [0.94, 2.29, 25.61], [0.94, 4.64, 25.67], [-12.22, 14.28, 27.28], [-12.24, 11.58, 28.28], [0.91, 3.43, 29.23], [-14.1, 11.56, 30.28], [2.84, 4.68, 31.7], [-12.23, 12.97, 31.79], [-2.82, 5.23, 6.69], [-2.83, 2.16, 6.72], [-0.94, 0.98, 8.34], [-0.94, 3.69, 9.33], [0.94, 6.4, 10.32], [-2.82, 3.69, 11.31], [-0.94, 2.49, 12.91], [-0.94, 4.84, 12.97], [0.94, 6.47, 16.15], [-2.82, 3.41, 16.21], [-0.94, 2.21, 17.81], [-0.94, 4.92, 18.78], [-2.82, 2.21, 19.8], [-2.82, 4.92, 20.77], [-0.94, 3.72, 22.38], [2.82, 6.08, 22.43], [-2.82, 2.29, 25.61], [-2.82, 4.64, 25.67], [-0.94, 3.45, 27.28], [-0.93, 0.74, 28.29], [-2.8, 3.45, 29.27], [0.96, 6.12, 30.25], [-0.92, 4.89, 31.91], [-0.91, 2.07, 31.92], [-3.16, 10.27, 45.15], [-4.46, 7.22, 45.0], [-6.56, 10.48, 44.27], [-7.82, 7.35, 44.12], [-5.92, 7.87, 41.92], [-3.43, 10.2, 41.71], [-9.35, 7.99, 40.97], [-6.88, 10.34, 40.77], [-4.93, 10.84, 38.63], [-6.2, 7.75, 38.48], [-2.11, 9.13, 37.85], [-9.72, 7.88, 37.51], [-7.67, 8.48, 35.59], [-5.25, 10.85, 34.89], [-5.09, 6.65, 34.48], [-2.61, 8.97, 34.66], [-0.65, 3.04, 45.15], [1.81, 5.42, 45.0], [-4.05, 3.25, 44.27], [-1.55, 5.55, 44.12], [0.35, 6.06, 41.92], [-0.93, 2.97, 41.71], [-3.08, 6.18, 40.97], [-0.62, 8.53, 40.77], [-2.44, 3.54, 38.63], [0.01, 5.9, 38.43], [0.35, 1.9, 37.74], [-3.44, 6.01, 37.55], [-1.59, 6.51, 35.42], [-2.93, 3.56, 34.15], [1.24, 4.96, 34.23], [-0.09, 1.87, 34.56], [-9.43, 12.07, 45.15], [-10.73, 9.03, 45.0], [-12.83, 12.28, 44.27], [-10.33, 14.58, 44.12], [-12.19, 9.67, 41.92], [-9.7, 12.0, 41.71], [-11.86, 15.21, 40.97], [-13.15, 12.14, 40.77], [-11.22, 12.61, 38.59], [-12.55, 9.56, 38.37], [-8.39, 10.98, 37.78], [2.81, 4.22, 37.43], [-14.07, 10.14, 35.29], [-11.64, 12.5, 34.78], [-10.93, 8.63, 34.1], [-8.59, 11.0, 34.51]], "relaxed_positions_A": [[-14.1, 10.65, 6.69], [-10.35, 12.99, 6.72], [-8.47, 11.81, 8.34], [-12.22, 9.11, 9.33], [-10.34, 11.81, 10.32], [-10.34, 14.52, 11.31], [-8.46, 13.33, 12.91], [-12.22, 10.26, 12.97], [-10.34, 11.89, 16.15], [-10.34, 14.25, 16.21], [-8.46, 13.05, 17.81], [-12.22, 10.34, 18.78], [-10.34, 13.04, 19.8], [-14.1, 10.34, 20.77], [-12.22, 9.14, 22.38], [-8.46, 11.5, 22.43], [-10.34, 13.13, 25.61], [-10.34, 15.48, 25.67], [-12.22, 8.86, 27.28], [-8.46, 11.56, 28.29], [-10.34, 14.28, 29.23], [-10.39, 11.58, 30.24], [-12.23, 10.31, 31.87], [-8.54, 12.87, 31.73], [-6.58, 10.65, 6.69], [-6.59, 7.57, 6.72], [-4.7, 6.4, 8.34], [-4.7, 9.11, 9.33], [-6.58, 6.4, 10.32], [-6.58, 9.11, 11.31], [-4.7, 7.91, 12.91], [-4.7, 10.26, 12.97], [-6.58, 6.47, 16.15], [-6.58, 8.83, 16.21], [-4.7, 7.63, 17.81], [-4.7, 10.34, 18.78], [-6.58, 7.63, 19.8], [-6.58, 10.34, 20.77], [-4.7, 9.14, 22.38], [-4.7, 6.08, 22.43], [-6.58, 7.71, 25.61], [-6.58, 10.06, 25.67], [-4.7, 8.86, 27.28], [-4.71, 6.17, 28.3], [-6.6, 8.87, 29.26], [-6.58, 6.19, 30.32], [-4.71, 10.19, 31.84], [-4.67, 7.66, 31.73], [-10.34, 10.65, 6.69], [-10.35, 7.57, 6.72], [-8.47, 6.4, 8.34], [-8.46, 9.11, 9.33], [-6.58, 11.81, 10.32], [-10.34, 9.11, 11.31], [-8.46, 7.91, 12.91], [-8.46, 10.26, 12.97], [-6.58, 11.89, 16.15], [-10.34, 8.83, 16.21], [-8.46, 7.63, 17.81], [-8.46, 10.34, 18.78], [-10.34, 7.63, 19.8], [-10.34, 10.34, 20.77], [-8.46, 9.14, 22.38], [-4.7, 11.5, 22.43], [-10.34, 7.71, 25.61], [-10.34, 10.06, 25.67], [-8.46, 8.86, 27.28], [-8.44, 6.16, 28.3], [-10.34, 8.86, 29.25], [-6.56, 11.58, 30.28], [-8.49, 10.24, 31.84], [-8.51, 7.46, 31.94], [-6.58, 5.23, 6.69], [-2.83, 7.57, 6.72], [-0.94, 6.4, 8.34], [-4.7, 3.69, 9.33], [-2.82, 6.4, 10.32], [-2.82, 9.11, 11.31], [-0.94, 7.91, 12.91], [-4.7, 4.84, 12.97], [-2.82, 6.47, 16.15], [-2.82, 8.83, 16.21], [-0.94, 7.63, 17.81], [-4.7, 4.92, 18.78], [-2.82, 7.63, 19.8], [-6.58, 4.92, 20.77], [-4.7, 3.72, 22.38], [-0.94, 6.08, 22.43], [-2.82, 7.71, 25.61], [-2.82, 10.06, 25.67], [-4.7, 3.45, 27.28], [-0.94, 6.15, 28.29], [-2.8, 8.89, 29.25], [-2.82, 6.21, 30.27], [-4.67, 4.87, 31.83], [-0.9, 7.43, 31.85], [0.94, 5.23, 6.69], [0.93, 2.16, 6.72], [-12.23, 11.81, 8.34], [-12.22, 14.52, 9.33], [-14.11, 11.81, 10.32], [0.94, 3.69, 11.31], [-12.22, 13.33, 12.91], [2.82, 4.84, 12.97], [-14.1, 11.89, 16.15], [0.94, 3.41, 16.21], [-12.22, 13.05, 17.81], [2.82, 4.92, 18.78], [0.94, 2.21, 19.8], [0.94, 4.92, 20.77], [-12.22, 14.56, 22.38], [-12.22, 11.5, 22.43], [0.94, 2.29, 25.61], [0.94, 4.64, 25.67], [-12.22, 14.28, 27.28], [-12.25, 11.58, 28.27], [0.92, 3.44, 29.24], [-14.1, 11.57, 30.27], [2.85, 4.7, 31.7], [-12.24, 13.0, 31.77], [-2.82, 5.23, 6.69], [-2.83, 2.16, 6.72], [-0.94, 0.98, 8.34], [-0.94, 3.69, 9.33], [0.94, 6.4, 10.32], [-2.82, 3.69, 11.31], [-0.94, 2.49, 12.91], [-0.94, 4.84, 12.97], [0.94, 6.47, 16.15], [-2.82, 3.41, 16.21], [-0.94, 2.21, 17.81], [-0.94, 4.92, 18.78], [-2.82, 2.21, 19.8], [-2.82, 4.92, 20.77], [-0.94, 3.72, 22.38], [2.82, 6.08, 22.43], [-2.82, 2.29, 25.61], [-2.82, 4.64, 25.67], [-0.94, 3.45, 27.28], [-0.94, 0.74, 28.28], [-2.8, 3.45, 29.27], [0.96, 6.12, 30.26], [-0.94, 4.92, 31.92], [-0.9, 2.06, 31.89], [-3.14, 10.26, 45.22], [-4.45, 7.22, 45.07], [-6.55, 10.47, 44.34], [-7.81, 7.35, 44.19], [-5.91, 7.86, 42.0], [-3.42, 10.19, 41.78], [-9.34, 7.99, 41.05], [-6.87, 10.33, 40.84], [-4.93, 10.84, 38.7], [-6.21, 7.75, 38.51], [-2.1, 9.11, 37.9], [-9.73, 7.87, 37.57], [-7.71, 8.43, 35.6], [-5.26, 10.78, 34.94], [-5.09, 6.59, 34.47], [-2.61, 8.91, 34.73], [-0.64, 3.04, 45.22], [1.82, 5.41, 45.07], [-4.04, 3.25, 44.34], [-1.54, 5.54, 44.19], [0.36, 6.06, 42.0], [-0.91, 2.97, 41.78], [-3.07, 6.18, 41.05], [-0.6, 8.53, 40.84], [-2.43, 3.54, 38.72], [0.04, 5.9, 38.47], [0.36, 1.9, 37.79], [-3.44, 5.99, 37.6], [-1.56, 6.46, 35.5], [-2.98, 3.5, 34.19], [1.24, 4.9, 34.27], [-0.11, 1.82, 34.58], [-9.41, 12.07, 45.22], [-10.72, 9.02, 45.07], [-12.82, 12.28, 44.34], [-10.32, 14.57, 44.19], [-12.18, 9.67, 42.0], [-9.69, 12.0, 41.78], [-11.85, 15.21, 41.05], [-13.14, 12.14, 40.84], [-11.22, 12.6, 38.67], [-12.55, 9.56, 38.42], [-8.38, 10.97, 37.83], [2.81, 4.2, 37.5], [-14.08, 10.1, 35.34], [-11.66, 12.45, 34.78], [-10.95, 8.58, 34.15], [-8.6, 10.94, 34.53]], "largest_force_eV_per_A": 0.039}, "notes_on_the_results": {"warnings": ["The Fermi level has reached r²SCAN's own conduction band, whose carriers hold it back, so the barriers are less sure. The edges are read just behind the relaxed atoms."]}, "run_times": ["structure search with the learned potential PET-MAD and D3 (192 atoms): 286 s on 16 vCPUs (AMD EPYC).", "r²SCAN+rVV10 potentials and edges of a bulk crystal in our DFT code (8 atoms): 10 s on 16 vCPUs (AMD EPYC).", "HSE06 band edges of a bulk crystal in our DFT code (8 atoms): 9 s on 16 vCPUs (AMD EPYC).", "r²SCAN+rVV10 relaxation of a slab in our DFT code, 3 runs (48 to 192 atoms): 94 to 2,981 s each on 16 vCPUs (AMD EPYC, Intel Xeon).", "r²SCAN+rVV10 single point of a slab in our DFT code (192 atoms): 495 s on 60 vCPUs (Intel Xeon).", "r²SCAN+rVV10 single point of a slab in our DFT code, 2 runs (48 to 144 atoms): 77 to 507 s each on 16 vCPUs (Intel Xeon)."]}